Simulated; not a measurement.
{"formula": "Th2OsAg", "space_group": "P2_1/m", "property": "orbital make-up of the electronic states", "method": {"name": "r²SCAN, with Löwdin's projections of the states", "program": "our DFT code", "known_error": "In our tests on 61 crystals, our DFT code and VASP agreed within 0.05 eV on a centre and 1 point on a share nine times in ten, but another choice of orbitals often changes a share by 10 to 60% of itself, and typically moves a centre by 0.1 eV, or by 0.3 for an early metal's d and 0.7 for a metal's p."}, "notes": ["Our DFT code projects the states on free atoms' orbitals, made orthogonal by Löwdin's method, and our own script averages over energy, so counts and shares are approximate.", "A shell's centre is the mean energy of the middle 80% of its filled states, over all its element's atoms, and its marks are the means around their 10% and 90% points. Its count includes its share of the bonds, so a formally empty shell has one too.", "Energies are from the Fermi level, and states are counted down to −12 eV, or −17 for Th 6d. A shell may have gaps between its marks, so its centre is a mean and needn't be a level. Weight in a distant band can pull a mark far out, and the centre too.", "Densities of states are of both spins, and are converged to about 5%, except beside narrow peaks and in dips. Those at the Fermi level are averaged over about 0.1 eV, so beside a steep edge they take in its tail.", "The rest of the states lies in shells that aren't named, such as most elements' outer s, or in no orbital, as between the atoms. Most metals' empty p shells aren't projected on, so their neighbours' counts and shares take in part of that weight.", "The d shell of Th is wide enough to take in part of the neighbours' states, so its weight in the filled states and at the Fermi level can be too high.", "The f shell of Th is empty in the free atom, so its count is mixed in from other states, and its weight in the filled states and at the Fermi level depends much on the projection.", "These states are calculated without spin–orbit coupling, which would split Os 5d, Th 5f and Th 6d."], "values": {"filled_shells": {"Th 6d": {"electrons_per_atom": 2.8, "centre_eV": -2.29, "lower_mark_eV": -4.8, "upper_mark_eV": -0.4}, "Th 5f": {"electrons_per_atom": 0.5, "centre_eV": -1.86, "lower_mark_eV": -4.1, "upper_mark_eV": -0.3}, "Os 5d": {"electrons_per_atom": 7.0, "centre_eV": -2.28, "lower_mark_eV": -3.4, "upper_mark_eV": -1.4}, "Ag 4d": {"electrons_per_atom": 9.6, "centre_eV": -5.67, "lower_mark_eV": -5.9, "upper_mark_eV": -5.1}}, "states_at_the_fermi_level_per_eV_per_atom": 0.61, "mean_states_per_eV_per_atom_in_ranges_from_the_fermi_level": {"−1.5 to 0 eV": 0.58, "−0.3 to 0 eV": 0.62, "0 to 0.3 eV": 0.73, "0 to 1.5 eV": 1.02}, "shares_at_the_fermi_level_percent": {"Th 6d": 56, "Th 5f": 14, "Os 5d": 8, "Ag 4d": 2, "the rest": 20}, "states_at_the_fermi_level_per_eV_per_atom_of_its_element": {"Th 6d": 0.69, "Th 5f": 0.17, "Os 5d": 0.2, "Ag 4d": 0.038}}, "structure": {"cell": {"a": 6.319, "b": 4.272, "c": 8.147, "beta": 112.48}, "sites": [["Th", "2e", 0.217, 0.25, 0.4541], ["Th", "2e", 0.2324, 0.25, 0.917], ["Os", "2e", 0.7054, 0.25, 0.2877], ["Ag", "2e", 0.6721, 0.25, 0.7888]], "relaxed_in": "r²SCAN", "starting_structure": "a guess, made by putting other elements into another crystal's structure, and relaxing or resizing it with learned potentials"}, "ground_state": {"method": "r²SCAN", "program": "our DFT code", "energy_above_hull_meV_per_atom": 4, "magnetic_order": "none"}, "notes_on_the_results": {"notes": ["Within 1.5 eV of the Fermi level the density of states, per eV and atom and averaged over about 0.1 eV, is highest (1.46) at +1.05 eV. Within 1.5 eV of the Fermi level it is lowest (0.46) at −1.00 eV."]}, "run_times": {"this_property": ["Our DFT code, r²SCAN single point with density of states (8 atoms, 240 k-points, 1,485-point k-mesh for the density of states): 57 s on 16 vCPUs (Intel Xeon)."]}}